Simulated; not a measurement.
{"formula": "BaGa2Cl8", "space_group": "P2/c", "property": "Bader charges", "method": {"name": "r²SCAN+rVV10, with Bader's analysis of the density", "program": "our DFT code", "known_error": "In our tests on over 100 crystals, our DFT code's and VASP's mean charges of an element differed by 0.01 e in the median, and by about 0.3 e at most, in perchlorates, where our DFT code's match a calculation with all the electrons."}, "notes": ["A Bader charge is not an oxidation state: in a salt it's usually smaller, and in an alloy it also counts how the atoms share the space.", "Our own script averages the atoms' charges, and gives any maximum of the density on a bond between two like atoms of a non-metal or metalloid to those atoms.", "The remaining notes are on the crystal's structure and ground state.", "The gap of a halide in r²SCAN+rVV10 is typically 25 to 35% too narrow, by our tests."], "values": {"mean_charges_e": {"Ba": 1.64, "Ga": 1.65, "Cl": -0.62}, "mean_basin_volumes_Å3": {"Ba": 26.6, "Ga": 10.8, "Cl": 33.2}}, "structure": {"cell": {"a": 7.636, "b": 7.045, "c": 12.456, "beta": 103.67}, "sites": [["Ba", "2e", 0, 0.1388, 0.25], ["Ga", "4g", 0.2163, 0.2843, 0.9497], ["Cl", "4g", 0.0714, 0.213, 0.6043], ["Cl", "4g", 0.2692, 0.4309, 0.3966], ["Cl", "4g", 0.2956, 0.277, 0.1298], ["Cl", "4g", 0.3588, 0.076, 0.8726]], "relaxed_in": "r²SCAN+rVV10", "starting_structure": "a guess, made by putting other elements into another crystal's structure, and relaxing or resizing it with learned potentials"}, "ground_state": {"method": "r²SCAN+rVV10", "program": "our DFT code", "energy_above_hull_meV_per_atom": 0, "magnetic_order": "none"}, "notes_on_the_results": {"notes": ["The basins leave out 4% of the cell, where the density is under 0.001 electrons per bohr³."]}, "run_times": {"this_property": ["Our DFT code, r²SCAN+rVV10 single point with Bader charges (22 atoms, 60 k-points): 32 s on 16 vCPUs (Intel Xeon)."]}}